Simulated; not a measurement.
{"formula": "La3InSn4", "space_group": "Fmm2", "property": "Bader charges", "method": {"name": "r²SCAN, with Bader's analysis of the density", "program": "our DFT code", "known_error": "In our tests on over 100 crystals, our DFT code's and VASP's mean charges of an element differed by 0.01 e in the median, and by about 0.3 e at most, in perchlorates, where our DFT code's match a calculation with all the electrons."}, "notes": ["Sites are numbered by element in the order of the structure's list, and are given only where an element's atoms differ by 0.05 e or more.", "A Bader charge is not an oxidation state: in a salt it's usually smaller, and in an alloy it also counts how the atoms share the space.", "Our own script averages the atoms' charges, and gives any maximum of the density on a bond between two like atoms of a non-metal or metalloid to those atoms.", "Electrons between the atoms, as in an electride, count as an atom's unless the density has a maximum there.", "The values leave out spin–orbit coupling."], "structure": {"cell": {"a": 12.378, "b": 12.411, "c": 12.356}, "sites": [["La", "8b", 0.25, 0.25, 0], ["La", "8c", 0, 0.1603, 0.2454], ["La", "8d", 0.1618, 0, 0.7429], ["In", "8c", 0, 0.1416, 0.9243], ["Sn", "8b", 0.25, 0.25, 0.2503], ["Sn", "8c", 0, 0.1465, 0.5599], ["Sn", "8d", 0.1421, 0, 0.4296], ["Sn", "8d", 0.1441, 0, 0.0551]], "relaxed_in": "r²SCAN", "starting_structure": "a guess, made by putting other elements into another crystal's structure, and relaxing or resizing it with learned potentials"}, "values": {"mean_charges_e": {"La": 1.37, "In": -0.48, "Sn": -0.91}, "charges_of_unlike_sites_e": {"La1": 1.33, "La2": 1.39, "La3": 1.39, "Sn1": -1.32, "Sn2": -0.78, "Sn3": -0.66, "Sn4": -0.87}, "mean_basin_volumes_Å3": {"La": 24.8, "In": 29.2, "Sn": 33.4}}, "ground_state": {"method": "r²SCAN", "program": "our DFT code", "energy_above_hull_meV_per_atom": 0, "magnetic_order": "none"}, "run_times": {"this_property": ["Our DFT code, r²SCAN single point with Bader charges (16 atoms, 6×6×6 k-mesh): 43 s on 16 vCPUs (Intel Xeon)."]}}